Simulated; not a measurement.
{"material": "Fm-3m ThGe(100) on P4/nmm BiOI(001)", "family": "metals on semiconductors and insulators", "design": {"substrate": "BiOI", "film": "ThGe", "fit": 1}, "method": "One abrupt interface between two stoichiometric slabs in vacuum, at 0 K, with the film strained to the substrate. Indices are on the axes of each space group's standard setting. Each crystal was relaxed beforehand in r²SCAN+rVV10 in VASP. The learned potential PET-MAD ranked its faces and endings, and with D3 chose the arrangement, and but for magnetic metals and some other magnets set the film's thinning and inner displacements and each slab's far face, which DFT holds as they are. r²SCAN+rVV10 in our DFT code (PAW, 480 eV, dipole correction) relaxed up to 6 Å on each side of the interface, and the same atoms of each slab alone, for up to three pairs of endings. The values are those of the pair with the highest work of separation less the cost of its two cuts, which is the potential's less what the bare slabs gain in DFT. Band edges are those of the unstrained bulk crystals in HSE06, plus any spin–orbit shift, lined up by the atoms' potentials in each slab's middle, and followed to the interface along any field there. The spin–orbit shifts of BiOI are HSE06's own, on that build. They're how far the whole zone's edges move, against the mean potential, when the coupling is turned on.", "check_against_measurements": {"summary": "The barriers were compared with published measurements on 249 pairs, whatever face was measured and with a pair's two barriers related by its measured gap, and were 0.45 eV off for electrons and 0.53 for holes (root mean square), with the largest misses on wide gaps. Their differences between two substrates under one metal beat predicting none, though for electrons only narrowly without the gaps of over 5 eV, but those between two metals on one substrate didn't: they were 0.44 eV off against 0.38, though 70% of those measured at 0.2 eV or more had the right sign. The works were compared with those of 62 pairs, mostly from liquid drops on ceramics or glass and then raised by 28% (the median by which the solid metals' calculated surface energies exceed their liquids' measured surface tensions), and were 0.76 J/m² too high on average, most of all on nitrides, SiC and diamond, and their differences were worse than predicting none (1.04 against 0.54 J/m²). The dipole is unchecked. Where two metals' barriers were calculated to differ by 0.65 eV or more, the measured difference was typically a third of that, so a ranking of metals is the calculation's, and may not hold in real contacts. The 25 electron barriers that were calculated at 0.6 eV or less, with 1.5 eV or more for holes, were 0.5 eV too low on average. About a fifth of the library was added after this comparison: most of its magnets, ordered alloys and semimetals, every crystal of over 24 atoms, and those with Pr, Nd or a noble gas. Eleven electron barriers with those metals, seven of them Cr's, were then 0.77 eV off, or 0.43 without Cr on BN, which was 2.2 eV too low. Three more were stopped unfinished.", "properties": {"electron barrier": {"bar": "missed, with an error in a change of substrate of 0.63 eV, against a bar of 0.40 and 1.31 for predicting no change", "least_change_taken_as_resolved": "0.65 eV"}, "hole barrier": {"bar": "missed, with an error in a change of substrate of 0.80 eV, against a bar of 0.40 and 1.71 for predicting no change", "least_change_taken_as_resolved": "0.8 eV"}}, "failed": {"a barrier's change between two metals on one substrate": "an error of 0.44 eV, against a bar of 0.40 and 0.38 for predicting no change", "work of separation": "an error in a change of 1.04 J/m², against a bar of 0.45 and 0.54 for predicting no change"}}, "known_limit": "Against measurements of liquid metals on crystals with a gap, this method's works of separation did worse than predicting no change. They are those of ideal, clean faces, and can be many times the measured ones, above all on diamond, SiC and nitrides.", "warnings": ["Nothing tests how far the two crystals would react in time, or whether this interface could be grown. Other faces, endings or oxygen contents can give very different values."], "caution": "Some of these results are doubtful; see the notes after them.", "substrate": {"formula": "BiOI", "space_group": "P4/nmm", "lattice_lengths_A": [3.995, 3.995, 9.234], "face": "(001)", "cells_in_the_ending": 1, "outer_planes_before_relaxing": "I, Bi at 1.8 Å", "on_the_relaxed_bare_face": "each element's outermost atom lies at a depth of 0.0 Å for I, 1.9 Å for Bi and 3.1 Å for O", "hse06_gap_eV": 1.89, "r2scan_rvv10_gap_without_spin_orbit_coupling_eV": 1.91, "spin_orbit_coupling_included": true, "bare_ionisation_energy_eV": 6.88, "bare_electron_affinity_eV": 4.99}, "film": {"formula": "ThGe", "space_group": "Fm-3m", "lattice_lengths_A": [6.074, 6.074, 6.074], "face": "(100)", "cells_in_the_ending": 1, "outer_planes_before_relaxing": "ThGe, ThGe at 3.0 Å", "on_the_relaxed_bare_face": "each element's outermost atom lies at a depth of 0.0 Å for Ge and 0.1 Å for Th", "note": "The lattice lengths are the unstrained crystal's, and the bare levels the strained film's.", "bare_work_function_eV": 3.95}, "fit": "4 cells of ThGe(100) on 5 of BiOI(001), with [01-1] along [120], in 79.8 Å² and 92 atoms; the film is strained by +4.0% and +4.0% in the plane and −0.8% along its normal", "values": {"electron_barrier_eV": null, "hole_barrier_eV": null, "work_of_separation_J_per_m2": 0.4, "shortest_distance_across_A": 3.34, "interface_dipole_eV": null}, "standard_errors": {"electron_barrier_eV": null, "hole_barrier_eV": null, "interface_dipole_eV": null}, "definitions": {"electron_barrier_eV": "The substrate's conduction edge less the Fermi level.", "hole_barrier_eV": "The Fermi level less the substrate's valence edge.", "work_of_separation_J_per_m2": "The energy to part the interface into two relaxed slabs, with the film still strained.", "shortest_distance_across_A": "The shortest distance between an atom of the substrate and one of the film.", "interface_dipole_eV": "How far joining raises the film's levels against the substrate's, from where a common vacuum level puts them.", "standard_errors": "Rough allowances for tied endings, a field in a slab, charge in r²SCAN's bands or a semimetal's gap on the k-mesh. They aren't statistical, and leave out the method's own error."}, "search": ["the learned potential PET-MAD, with D3's dispersion, relaxed 32 placings, and has a work of separation of 0.59 J/m² for this one", "BiOI ends, before relaxing and in one cell of its face, in I, Bi at 1.8 Å", "ThGe ends, before relaxing and in one cell of its face, in ThGe, ThGe at 3.0 Å"], "other_endings": [], "bonding": "shortest distance across 3.34 Å (Th–I, the film's atom first); contacts within 1.17 times their covalent radii and 0.7 Å of both atoms' shortest: Th–I 6.3 per nm² at 3.34–3.93 Å", "structure": {"cell_A": [[3.995, 7.99, 0.0], [-7.99, 3.995, 0.0], [0.0, 0.0, 40.96]], "symbols": "I Bi O O Bi I I Bi O O Bi I I Bi O O Bi I I Bi O O Bi I I Bi O O Bi I I Bi O O Bi I I Bi O O Bi I I Bi O O Bi I I Bi O O Bi I I Bi O O Bi I Th Ge Th Ge Th Ge Th Ge Th Ge Th Ge Th Ge Th Ge Th Ge Th Ge Th Ge Th Ge Th Ge Th Ge Th Ge Th Ge", "substrate_atoms": 60, "positions_from_the_learned_potential_A": [[-2.0, 4.0, 6.66], [-4.0, 5.99, 8.52], [-4.0, 3.99, 9.73], [-2.0, 5.99, 9.73], [-2.0, 3.99, 10.95], [-3.99, 5.99, 12.8], [-2.0, 3.99, 15.9], [-3.99, 5.99, 17.74], [-3.99, 4.0, 19.0], [-1.99, 5.99, 19.0], [-2.0, 4.01, 20.16], [-3.89, 6.07, 22.16], [-2.0, 7.99, 6.66], [-4.0, 9.98, 8.52], [-4.0, 7.99, 9.73], [-2.0, 9.99, 9.73], [-2.0, 7.99, 10.95], [-3.99, 9.99, 12.8], [-2.0, 7.99, 15.9], [-3.99, 9.99, 17.74], [-4.0, 7.99, 19.01], [-2.01, 9.98, 19.0], [-2.0, 7.98, 20.16], [-4.12, 10.06, 22.2], [-5.99, 4.0, 6.66], [-0.0, 1.99, 8.52], [3.99, 7.99, 9.73], [-5.99, 5.99, 9.73], [-5.99, 3.99, 10.95], [0.0, 2.0, 12.8], [-5.99, 3.99, 15.9], [0.0, 2.0, 17.74], [-4.0, 11.98, 19.0], [-5.99, 5.99, 19.01], [-6.0, 4.0, 20.16], [0.08, 1.9, 22.17], [2.0, 4.0, 6.66], [-0.0, 5.99, 8.52], [-0.0, 3.99, 9.73], [2.0, 5.99, 9.73], [-5.99, 7.99, 10.95], [0.0, 5.99, 12.8], [-5.99, 7.99, 15.9], [0.0, 5.99, 17.74], [0.01, 3.99, 19.01], [1.99, 5.98, 19.01], [2.0, 4.0, 20.15], [-0.05, 5.87, 22.29], [2.0, 7.99, 6.66], [-0.0, 9.98, 8.52], [-0.0, 7.99, 9.73], [-2.0, 2.0, 9.73], [2.0, 7.99, 10.95], [-3.99, 2.0, 12.8], [2.0, 7.99, 15.9], [-3.99, 2.0, 17.74], [-0.0, 7.98, 19.0], [-1.99, 1.99, 19.0], [2.01, 7.99, 20.16], [-0.01, 9.99, 22.08], [-1.04, 3.28, 34.14], [-4.04, 2.28, 34.3], [-4.03, 2.28, 31.24], [-1.04, 3.28, 31.24], [-1.04, 3.27, 28.25], [-4.04, 2.29, 28.28], [-4.04, 2.27, 25.36], [-1.08, 3.3, 25.26], [0.96, 7.27, 34.14], [-2.04, 6.27, 34.3], [-2.04, 6.27, 31.24], [0.95, 7.27, 31.24], [0.95, 7.27, 28.26], [-2.04, 6.27, 28.2], [-2.05, 6.21, 25.2], [1.01, 7.32, 25.28], [-5.03, 5.27, 34.14], [-0.04, 0.28, 34.3], [-0.04, 0.28, 31.24], [-5.04, 5.28, 31.24], [-5.03, 5.28, 28.25], [-0.04, 0.29, 28.21], [-0.04, 0.25, 25.21], [-5.1, 5.25, 25.28], [-3.04, 9.27, 34.14], [1.96, 4.28, 34.3], [1.96, 4.27, 31.24], [-3.04, 9.27, 31.24], [-3.04, 9.27, 28.26], [1.95, 4.29, 28.19], [1.93, 4.32, 25.24], [-2.99, 9.18, 25.3]], "relaxed_positions_A": [[-2.0, 4.0, 6.66], [-4.0, 5.99, 8.52], [-4.0, 3.99, 9.73], [-2.0, 5.99, 9.73], [-2.0, 3.99, 10.95], [-3.99, 5.99, 12.8], [-2.0, 3.99, 15.9], [-3.99, 5.99, 17.74], [-3.99, 4.01, 18.97], [-1.99, 5.99, 18.96], [-1.99, 4.01, 20.18], [-3.91, 6.07, 22.09], [-2.0, 7.99, 6.66], [-4.0, 9.98, 8.52], [-4.0, 7.99, 9.73], [-2.0, 9.99, 9.73], [-2.0, 7.99, 10.95], [-3.99, 9.99, 12.8], [-2.0, 7.99, 15.9], [-3.99, 9.99, 17.74], [-4.0, 8.0, 18.97], [-2.01, 10.0, 18.97], [-2.01, 7.97, 20.17], [-4.08, 10.05, 22.07], [-5.99, 4.0, 6.66], [-0.0, 1.99, 8.52], [3.99, 7.99, 9.73], [-5.99, 5.99, 9.73], [-5.99, 3.99, 10.95], [0.0, 2.0, 12.8], [-5.99, 3.99, 15.9], [0.0, 2.0, 17.74], [-4.0, 11.99, 18.96], [-5.99, 6.0, 18.98], [-6.01, 4.0, 20.17], [0.05, 1.93, 22.11], [2.0, 4.0, 6.66], [-0.0, 5.99, 8.52], [-0.0, 3.99, 9.73], [2.0, 5.99, 9.73], [-5.99, 7.99, 10.95], [0.0, 5.99, 12.8], [-5.99, 7.99, 15.9], [0.0, 5.99, 17.74], [0.01, 3.99, 18.98], [1.99, 5.99, 18.97], [2.0, 4.0, 20.15], [-0.05, 5.94, 22.11], [2.0, 7.99, 6.66], [-0.0, 9.98, 8.52], [-0.0, 7.99, 9.73], [-2.0, 2.0, 9.73], [2.0, 7.99, 10.95], [-3.99, 2.0, 12.8], [2.0, 7.99, 15.9], [-3.99, 2.0, 17.74], [-0.0, 7.98, 18.96], [-1.99, 2.0, 18.96], [2.02, 7.98, 20.18], [-0.01, 10.01, 22.07], [-1.04, 3.24, 34.21], [-4.04, 2.25, 34.38], [-4.04, 2.25, 31.32], [-1.04, 3.25, 31.31], [-1.04, 3.25, 28.32], [-4.04, 2.25, 28.35], [-4.04, 2.23, 25.4], [-1.08, 3.29, 25.33], [0.96, 7.24, 34.21], [-2.04, 6.24, 34.38], [-2.04, 6.24, 31.32], [0.95, 7.24, 31.31], [0.95, 7.24, 28.32], [-2.04, 6.24, 28.31], [-2.04, 6.23, 25.33], [1.02, 7.27, 25.33], [-5.04, 5.24, 34.21], [-0.04, 0.25, 34.38], [-0.04, 0.25, 31.32], [-5.04, 5.25, 31.31], [-5.03, 5.25, 28.32], [-0.04, 0.25, 28.31], [-0.04, 0.26, 25.34], [-5.1, 5.19, 25.34], [-3.04, 9.24, 34.21], [1.95, 4.24, 34.38], [1.96, 4.24, 31.32], [-3.04, 9.24, 31.31], [-3.04, 9.24, 28.32], [1.95, 4.25, 28.31], [1.96, 4.24, 25.39], [-2.99, 9.16, 25.34]], "largest_force_eV_per_A": 0.076}, "notes_on_the_results": {"warnings": ["The Fermi level has reached r²SCAN's own conduction band, whose carriers hold it back, so the barriers are less sure. The edges are read just behind the relaxed atoms.", "The comparison with measurements had no search of the whole zone, and took every spin–orbit shift from r²SCAN, so it doesn't test how the edges of BiOI are found here."], "why_null": "Values of electron_barrier_eV, hole_barrier_eV and interface_dipole_eV that aren't known to be sound are left out."}, "run_times": ["structure search with the learned potential PET-MAD and D3 (92 atoms): 144 s on 16 vCPUs (AMD EPYC).", "r²SCAN+rVV10 potentials and edges of a bulk crystal in our DFT code (6 atoms): 7 s on 16 vCPUs (AMD EPYC).", "HSE06 band edges of a bulk crystal in our DFT code (6 atoms): 9 s on 16 vCPUs (Intel Xeon).", "r²SCAN+rVV10 relaxation of a slab in our DFT code, 3 runs (32 to 92 atoms): 15 to 346 s each on 16 vCPUs (AMD EPYC, Intel Xeon).", "r²SCAN+rVV10 single point of a slab in our DFT code, 3 runs (32 to 92 atoms): 27 to 565 s each on 16 vCPUs (AMD EPYC, Intel Xeon).", "HSE06 band edges of BiOI, at listed points and over the zone, in our DFT code (6 atoms): 17 s on 16 vCPUs (Intel Xeon).", "HSE06 band edges of BiOI over the zone, without and with spin–orbit coupling, each started from r²SCAN, in our DFT code (6 atoms): 41 s on 16 vCPUs (Intel Xeon)."]}